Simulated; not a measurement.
{"subject": "Segregation of Ti to the Σ7 (321)[-111] symmetric tilt boundary of Cu (fcc)", "series": ["Guests at the Σ7 (321)[-111] symmetric tilt boundary of Cu (fcc), in which the guest changes", "Ti at the grain boundaries of Cu (fcc), in which the boundary changes", "Ti at the Σ7 (321)[-111] symmetric tilt boundary of fcc metals, in which the host changes"], "method": "Plane-wave PAW r²SCAN, at a cutoff of 450 eV, with no spin–orbit coupling, zero-point energy or entropy. The periodic cell has 200 sites and one guest for every 0.96 nm² of the boundary, 9.1 Å from its images. Its size is fixed, and its second boundary, whose atoms are held, is 12.2 Å away. The learned potential PET-MAD proposed forms at the boundary from 30 starts. r²SCAN relaxed 7 of those forms, mostly the likeliest to be lowest. The perfect crystal, in a cell of 108 sites, was searched likewise. The starts had the guest both on sites and in holes, and an atom that it replaces goes to the perfect crystal. A guest beside a vacancy wasn't tried, and a large one may lie lower there. Relaxations ran to 0.015 eV/Å, looser than the program's default, on 4 k-points with a Gaussian smearing of 0.25 eV. Each energy is a single point on 26 k-points, at a smearing of 0.15 eV, with a search for lower electronic states, extrapolated to no smearing. In those the program solves a few k-points and interpolates to the rest, which isn't its default, and the search's trials take a coarser mesh. The other cells' meshes are about as dense. The other methods are such single points on r²SCAN's lowest structures, scaled to their own volume of Cu: PBEsol (360 eV, lengths × 0.9964) and RPBE (360 eV, lengths × 1.0269). Neighbours are an element's atoms up to 1.25 times as far as its nearest. A segregation energy is a form's energy less that of the guest's lowest form in the perfect crystal, so a negative one means that the boundary binds it. Whether the guest would dissolve or precipitate isn't tested.", "known_errors": "In our tests on 14 cases in metals, twice the area moved the lowest segregation energy by 0.04 eV on average (6% of the mean size, and at most 0.20 eV), and the change in the work of separation by 0.05 eV on average (5% of the mean size, and at most 0.39 eV). Harder searches on other potentials found a form over 0.05 eV lower, in the bulk or at the boundary, in none of 40 random cases, and on the faces in 1 of 40.", "lab_check": "This sort missed its lab check, of segregation energies in metals. Differences between guests' enthalpies in one metal were off by 0.43 eV, or 139% of their measured size. The median of three of our higher-energy boundaries stood for a polycrystal. Ours is the lowest site's energy at 0 K, while a measurement is made hot, and averages over many sites.", "clean_boundary": {"method": "r²SCAN", "crystal": "fcc", "sigma": 7, "disorientation_deg": 38.21, "energy_J_m2": 0.951, "excess_volume_A": 0.25, "work_of_separation_J_m2": 2.79, "roomiest_hole_radius_A": 1.97, "roomiest_hole_radius_in_the_bulk_A": 1.79, "repeat_in_coincidence_cells": 1, "found_by": "A search of 1,609 trials on interatomic potentials, ranked by the learned PET-MAD, varied the grains' slide, the boundary's number of atoms and its repeat, at the crystal's composition. r²SCAN relaxed the lowest candidates, and this is the lowest of those that ended soundly, or the simplest that ties with it."}, "in_the_perfect_crystal": [{"form": "in place of Cu", "r²SCAN": {"site_without_the_guest": {"neighbours": "12 Cu at a mean 2.53 Å", "Voronoi_volume_A3": 11.4}, "guest_to_neighbours_A": {"Cu": [2.57, 2.57, 2.57, 2.57, 2.57, 2.57, 2.57, 2.57, 2.57, 2.57, 2.57, 2.57]}, "guest_Voronoi_volume_A3": 12.0, "largest_move_of_the_host_A": 0.04, "guest_Bader_charge_e": 1.39, "guest_Hirshfeld_moment_muB": 0.0}, "PBEsol": {"guest_Hirshfeld_moment_muB": 0.0}, "RPBE": {"guest_Hirshfeld_moment_muB": 0.0}}], "at_the_boundary": [{"form": "in place of Cu, 0.8 Å from the plane (the roomiest site)", "such_places_per_nm2": 4.18, "r²SCAN": {"site_without_the_guest": {"neighbours": "12 Cu at a mean 2.64 Å", "Voronoi_volume_A3": 13.2}, "guest_to_neighbours_A": {"Cu": [2.52, 2.59, 2.62, 2.64, 2.64, 2.65, 2.69, 2.69, 2.72, 2.88, 2.91, 2.93, 3.01]}, "guest_Voronoi_volume_A3": 13.9, "largest_move_of_the_host_A": 0.14, "guest_Bader_charge_e": 1.43, "guest_Hirshfeld_moment_muB": 0.0, "segregation_energy_eV": -0.58}, "PBEsol": {"guest_Hirshfeld_moment_muB": 0.0}, "RPBE": {"guest_Hirshfeld_moment_muB": 0.0}}, {"form": "in place of Cu, 1.8 Å from the plane", "such_places_per_nm2": 4.18, "r²SCAN": {"site_without_the_guest": {"neighbours": "12 Cu at a mean 2.59 Å", "Voronoi_volume_A3": 12.4}, "guest_to_neighbours_A": {"Cu": [2.53, 2.53, 2.55, 2.56, 2.6, 2.61, 2.65, 2.67, 2.68, 2.72, 2.75, 2.76, 3.05]}, "guest_Voronoi_volume_A3": 13.0, "largest_move_of_the_host_A": 0.1, "guest_Bader_charge_e": 1.41, "guest_Hirshfeld_moment_muB": 0.0, "segregation_energy_eV": -0.4}}, {"form": "in place of Cu, 0.5 Å from the plane", "such_places_per_nm2": 4.18, "r²SCAN": {"site_without_the_guest": {"neighbours": "12 Cu at a mean 2.59 Å", "Voronoi_volume_A3": 12.3}, "guest_to_neighbours_A": {"Cu": [2.5, 2.52, 2.54, 2.6, 2.61, 2.64, 2.65, 2.67, 2.67, 2.67, 2.72, 2.82]}, "guest_Voronoi_volume_A3": 13.1, "largest_move_of_the_host_A": 0.11, "guest_Bader_charge_e": 1.4, "guest_Hirshfeld_moment_muB": 0.0, "segregation_energy_eV": -0.32}}, {"form": "in place of Cu, 1.1 Å from the plane", "such_places_per_nm2": 4.18, "r²SCAN": {"site_without_the_guest": {"neighbours": "11 Cu at a mean 2.56 Å", "Voronoi_volume_A3": 12.2}, "guest_to_neighbours_A": {"Cu": [2.44, 2.5, 2.53, 2.56, 2.62, 2.64, 2.68, 2.71, 2.77, 2.82, 2.87, 2.94]}, "guest_Voronoi_volume_A3": 13.4, "largest_move_of_the_host_A": 0.23, "guest_Bader_charge_e": 1.41, "guest_Hirshfeld_moment_muB": 0.0, "segregation_energy_eV": -0.26}}, {"form": "in place of Cu, 3.0 Å from the plane", "such_places_per_nm2": 4.18, "r²SCAN": {"site_without_the_guest": {"neighbours": "12 Cu at a mean 2.55 Å", "Voronoi_volume_A3": 11.7}, "guest_to_neighbours_A": {"Cu": [2.49, 2.53, 2.55, 2.56, 2.59, 2.61, 2.61, 2.62, 2.63, 2.66, 2.67, 2.76]}, "guest_Voronoi_volume_A3": 12.5, "largest_move_of_the_host_A": 0.14, "guest_Bader_charge_e": 1.4, "guest_Hirshfeld_moment_muB": 0.0, "segregation_energy_eV": -0.24}}, {"form": "in place of Cu, 3.4 Å from the plane", "such_places_per_nm2": 4.18, "r²SCAN": {"site_without_the_guest": {"neighbours": "12 Cu at a mean 2.54 Å", "Voronoi_volume_A3": 11.6}, "guest_to_neighbours_A": {"Cu": [2.53, 2.56, 2.56, 2.56, 2.58, 2.58, 2.62, 2.63, 2.63, 2.63, 2.64, 2.64]}, "guest_Voronoi_volume_A3": 12.4, "largest_move_of_the_host_A": 0.16, "guest_Bader_charge_e": 1.4, "guest_Hirshfeld_moment_muB": 0.0, "segregation_energy_eV": -0.21}}, {"form": "in place of Cu, 0.4 Å from the plane (the tightest site)", "such_places_per_nm2": 4.18, "r²SCAN": {"site_without_the_guest": {"neighbours": "10 Cu at a mean 2.47 Å", "Voronoi_volume_A3": 11.3}, "guest_to_neighbours_A": {"Cu": [2.38, 2.43, 2.44, 2.48, 2.49, 2.52, 2.54, 2.56, 2.66, 2.8]}, "guest_Voronoi_volume_A3": 12.3, "largest_move_of_the_host_A": 0.12, "guest_Bader_charge_e": 1.32, "guest_Hirshfeld_moment_muB": 0.0, "segregation_energy_eV": 0.35}}], "lowest_form": {"segregation_energy_eV": {"r²SCAN": -0.58, "PBEsol": -0.58, "RPBE": -0.47}, "agreement": "The methods agree on the sign. In r²SCAN, PBEsol and RPBE the boundary binds the guest. They span 0.11 eV, or 19% of the largest."}, "cohesion": {"method": "The cell is parted at the weakest cut that was found for the clean boundary (others may be as weak) by 13 Å of vacuum, with a dipole correction, and relaxed. The change in the work of separation is the guest's energy on the faces less that in its lowest form at the boundary (Rice and Wang's measure), so a positive one strengthens it and a negative one embrittles it. This is ideal brittle parting, with no plasticity, and it matters only as far as the guest gathers there. r²SCAN relaxed 4 of the potential's forms on the faces.", "lab_check": "This sort passed its lab check, of the sign of a guest's effect on cohesion in metals. Most of those measurements are loose, and the size of the change is unchecked.", "with_the_guest_in_its_lowest_form_on_or_just_under_either_face": {"form": "in place of Cu, 2.2 Å beneath the outermost plane of a face", "r²SCAN": {"site_without_the_guest": {"neighbours": "12 Cu at a mean 2.52 Å", "Voronoi_volume_A3": 11.3}, "guest_to_neighbours_A": {"Cu": [2.42, 2.53, 2.56, 2.56, 2.58, 2.58, 2.59, 2.59, 2.6, 2.6, 2.6, 2.61]}, "guest_Voronoi_volume_A3": 12.0, "largest_move_of_the_host_A": 0.13, "guest_Bader_charge_e": 1.39, "guest_Hirshfeld_moment_muB": 0.0, "change_in_work_function_eV": -0.05, "segregation_energy_eV": -0.34}, "PBEsol": {"guest_Hirshfeld_moment_muB": 0.0}, "RPBE": {"guest_Hirshfeld_moment_muB": 0.0}, "change_in_work_of_separation_eV_per_guest": {"r²SCAN": 0.24, "PBEsol": 0.24, "RPBE": 0.15}, "at_this_coverage": {"r²SCAN": {"J_m2": 0.04, "percent_of_the_clean_work": 1.4}}, "agreement": "The methods agree on the sign. In r²SCAN, PBEsol and RPBE it raises the work of separation of the boundary. They span 0.09 eV, or 38% of the largest."}, "with_the_guest_left_where_that_cut_finds_it": {"form": "in place of Cu, 0.6 Å beneath the outermost plane of a face, though open to the vacuum", "r²SCAN": {"site_without_the_guest": {"neighbours": "9 Cu at a mean 2.51 Å"}, "guest_to_neighbours_A": {"Cu": [2.54, 2.54, 2.57, 2.58, 2.59, 2.6, 2.7, 2.72, 2.73]}, "largest_move_of_the_host_A": 0.08, "guest_Bader_charge_e": 1.3, "guest_Hirshfeld_moment_muB": 0.9, "change_in_work_function_eV": -0.04, "segregation_energy_eV": 0.14}, "PBEsol": {"guest_Hirshfeld_moment_muB": 0.0}, "RPBE": {"guest_Hirshfeld_moment_muB": 0.66}, "change_in_work_of_separation_eV_per_guest": {"r²SCAN": 0.72, "PBEsol": 0.77, "RPBE": 0.78}, "at_this_coverage": {"r²SCAN": {"J_m2": 0.12, "percent_of_the_clean_work": 4.3}}, "agreement": "The methods agree on the sign. In r²SCAN, PBEsol and RPBE it raises the work of this parting, which isn't the easiest. They span 0.06 eV, or 8% of the largest."}}, "structure": {"about": "The lowest form at the boundary, relaxed in r²SCAN, in Å, from the guest outwards. The boundary is normal to z.", "cell": [[8.258, -3.862, 0.0], [8.258, 7.724, 0.0], [0.0, 0.0, 24.392]], "atoms": "Ti 0.00 0.00 0.00; Cu -2.19 -1.22 0.21; Cu -2.24 1.28 0.13; Cu 1.71 0.92 1.77; Cu -0.11 2.41 -1.06; Cu -0.14 -2.64 0.12; Cu 1.99 0.95 -1.47; Cu 1.78 -1.52 1.31; Cu 1.97 -1.51 -1.05; Cu -0.32 2.36 1.30; Cu -0.10 -1.71 -2.31; Cu -2.13 -0.32 -1.96; Cu -0.07 0.73 -2.84; Cu -0.41 -1.67 2.47; Cu -0.40 0.75 3.11; Cu 1.98 2.65 0.21; Cu -2.46 -0.28 2.29; Cu -2.18 2.15 -2.31; Cu -2.16 -2.93 -1.44; Cu 1.98 -0.66 -3.38; Cu 1.63 -0.65 3.65; Cu -2.49 2.20 2.50; Cu 4.00 1.28 0.11; Cu 4.04 -1.16 0.21; Cu -2.49 -3.00 1.69; Cu -2.04 3.85 -0.12; Cu 3.74 -0.27 2.31; Cu 2.00 3.55 -1.97; Cu 4.06 -0.31 -1.97; Cu -4.22 0.94 -1.43; Cu 1.66 3.59 2.31; Cu -0.07 -4.18 -1.97; Cu -4.26 -1.50 -1.05; Cu -0.09 3.21 -3.39; Cu 1.99 1.84 -3.82; Cu 1.99 -3.15 -2.85; Cu 1.65 -3.12 3.13; Cu -0.42 -4.14 2.31; Cu 1.66 1.86 4.09; Cu -2.14 -2.02 -3.81; Cu -2.14 0.48 -4.29; Cu -0.08 -0.91 -4.76; Cu -0.44 3.22 3.66; Cu -4.52 0.87 1.66; Cu -4.46 -1.55 1.30; Cu 3.73 2.21 2.52; Cu -0.09 4.83 -1.46; Cu -0.41 4.76 1.72; Cu -0.06 -5.08 0.22; Cu -0.44 -0.89 5.01; Cu 4.03 2.16 -2.33; Cu -2.47 -2.01 4.06; Cu -2.48 0.51 4.58; Cu -4.22 -0.65 -3.38; Cu -0.07 -3.38 -4.31; Cu -0.07 1.55 -5.26; Cu 4.15 3.84 -0.14; Cu -0.42 -3.34 4.59; Cu -0.42 1.57 5.53; Cu 3.72 -2.02 4.05; Cu -4.56 -0.64 3.64; Cu 3.70 0.52 4.59; Cu 4.05 0.48 -4.30; Cu -4.21 1.83 -3.80; Cu -4.20 -3.14 -2.86; Cu -2.15 2.94 -4.76; Cu -2.14 -4.51 -3.38; Cu 2.00 -2.31 -5.25; Cu 1.99 0.19 -5.75; Cu -6.17 -0.03 -0.14; Cu 1.65 -2.28 5.53; Cu 1.63 0.21 6.01; Cu -2.49 -4.51 3.66; Cu -4.54 -3.11 3.15; Cu -2.50 2.96 5.02; Cu 1.99 4.35 -4.31; Cu 5.88 2.32 1.30; Cu 1.64 4.38 4.59; Cu 6.09 2.36 -1.05; Cu 5.79 0.75 3.15; Cu -2.13 -1.19 -6.20; Cu 6.12 0.72 -2.85; Cu -6.33 -2.62 0.11; Cu -0.08 5.70 -3.82; Cu 3.70 2.97 5.03; Cu 4.05 2.95 -4.77; Cu -6.31 -1.71 -2.33; Cu -2.49 -1.17 6.45; Cu -0.07 4.05 -5.76; Cu 2.00 2.67 -6.20; Cu -4.20 -2.31 -5.25; Cu -4.20 0.19 -5.75; Cu -2.13 1.30 -6.67; Cu -2.13 -3.67 -5.75; Cu -0.07 -2.56 -6.68; Cu -0.05 -0.09 -7.19; Cu 1.63 2.70 6.46; Cu -6.63 -1.67 2.50; Cu -0.43 4.07 6.02; Cu -0.43 -2.53 6.95; Cu -0.43 -0.07 7.44; Cu -2.49 -3.65 6.01; Cu 4.06 -1.19 -6.19; Cu -2.50 1.33 6.95; Cu -4.55 -2.28 5.53; Cu 3.70 -1.17 6.45; Cu -4.55 0.21 6.00; Cu 4.06 1.30 -6.68; Cu -6.27 -0.91 -4.77; Cu -0.06 2.36 -7.62; Cu 3.69 1.33 6.96; Cu -0.07 -5.05 -6.20; Cu 2.00 -1.50 -7.62; Cu 5.77 1.58 5.54; Cu -0.43 -5.03 6.46; Cu 1.63 -1.46 7.90; Cu 6.12 1.55 -5.25; Cu -0.44 2.40 7.90; Cu -6.62 -0.89 5.02; Cu -2.12 3.77 -7.19; Cu 1.99 1.03 -8.15; Cu 1.64 -3.93 7.44; Cu 1.62 1.05 8.39; Cu -2.10 -0.34 -8.56; Cu -4.19 -1.50 -7.62; Cu -2.14 -2.83 -8.15; Cu 7.85 1.85 4.08; Cu 4.08 3.77 -7.19; Cu 3.70 3.80 7.44; Cu -2.50 -0.32 8.82; Cu -2.50 -2.81 8.39; Cu -4.20 1.03 -8.15; Cu -0.05 -1.74 -9.07; Cu -4.56 -1.46 7.90; Cu 5.76 -0.07 7.44; Cu 2.03 3.52 -8.56; Cu 4.09 -0.34 -8.56; Cu -0.07 4.89 -8.15; Cu -6.26 -2.56 -6.68; Cu -0.45 -1.70 9.35; Cu -6.24 -0.09 -7.19; Cu -0.03 -4.20 -8.56; Cu -2.12 2.12 -9.07; Cu 3.69 -0.33 8.82; Cu -4.57 1.05 8.39; Cu 1.63 3.54 8.82; Cu -0.44 4.91 8.39; Cu -0.05 0.67 -9.73; Cu -0.43 -4.19 8.82; Cu -2.51 2.17 9.35; Cu -0.43 0.74 9.89; Cu -6.63 -2.53 6.96; Cu 6.13 2.36 -7.62; Cu 5.76 2.40 7.90; Cu 2.01 -0.72 -9.90; Cu 4.08 2.13 -9.07; Cu 3.68 2.17 9.35; Cu 1.60 -0.65 10.23; Cu -0.05 3.15 -9.90; Cu 2.01 -3.19 -9.73; Cu 1.64 -3.12 9.89; Cu -0.46 3.21 10.23; Cu -4.18 -0.72 -9.90; Cu -2.12 -1.86 -10.52; Cu 2.01 2.00 -10.52; Cu -4.18 -3.19 -9.73; Cu 1.62 1.94 10.77; Cu -2.12 -4.58 -9.90; Cu -2.25 0.54 -10.90; Cu -6.25 -1.74 -9.07; Cu -2.51 -1.92 10.77; Cu -4.59 -0.65 10.23; Cu -4.55 -3.12 9.89; Cu -0.19 -3.32 -10.90; Cu 4.08 -1.86 -10.52; Cu -2.51 0.52 11.15; Cu -2.52 -4.51 10.23; Cu 5.77 0.74 9.88; Cu 6.14 0.67 -9.73; Cu 3.68 -1.92 10.77; Cu -6.64 -1.69 9.35; Cu 3.94 0.54 -10.90; Cu -0.45 -3.34 11.15; Cu 3.68 0.52 11.15; Cu 1.88 4.40 -10.90; Cu -0.05 -5.72 -10.52; Cu -0.56 -0.94 12.02; Cu 1.58 0.21 -11.97; Cu 1.62 4.39 11.15; Cu -0.41 1.63 -12.09; Cu 1.66 -2.23 -12.09; Cu -2.63 2.92 12.02; Cu -0.49 4.07 -11.97; Cu -2.55 -3.65 -11.97; Cu -4.61 0.21 -11.97; Cu 3.57 2.92 12.02; Cu -4.54 -2.23 -12.09; Cu 7.81 1.94 10.77; Cu 5.79 1.63 -12.09; Cu -6.75 -0.94 12.02"}, "run_times": ["relaxations with the learned potential PET-MAD, which propose the guest's sites, 3 runs (108 to 200 atoms): 96 to 233 s each on 16 vCPUs (AMD EPYC).", "r²SCAN relaxation, 4 runs (108 to 109 atoms): 95 to 452 s each on 8 vCPUs (AMD EPYC).", "r²SCAN single point, with a search for lower electronic states, in the DFT code, 2 runs (108 atoms): 354 to 633 s each on 16 vCPUs (AMD EPYC).", "PBEsol stresses of the perfect crystal, for its lattice, in the DFT code (1 atoms): 4 s on 16 vCPUs (AMD EPYC).", "PBEsol single point, with a search for lower electronic states, in the DFT code, 2 runs (108 atoms): 319 to 601 s each on 8 vCPUs (AMD EPYC).", "RPBE stresses of the perfect crystal, for its lattice, in the DFT code (1 atoms): 5 s on 16 vCPUs (AMD EPYC).", "RPBE single point, with a search for lower electronic states, in the DFT code, 2 runs (108 atoms): 466 to 1,300 s each on 8 vCPUs (AMD EPYC).", "r²SCAN relaxation, 10 runs (200 atoms): 145 to 1,376 s each on 16 vCPUs (AMD EPYC, AMD EPYC 9755, Intel Xeon).", "r²SCAN single point, with a search for lower electronic states, in the DFT code, 2 runs (200 atoms): 68 to 103 s each on one H200.", "r²SCAN single point, with a search for lower electronic states, in the DFT code, 7 runs (200 atoms): 636 to 2,278 s each on 32 vCPUs (AMD EPYC, Intel Xeon).", "PBEsol single point, with a search for lower electronic states, in the DFT code, 3 runs (200 atoms): 41 to 50 s each on one H100.", "PBEsol single point, with a search for lower electronic states, in the DFT code, 2 runs (200 atoms): 28 to 39 s each on one H200.", "RPBE single point, with a search for lower electronic states, in the DFT code, 3 runs (200 atoms): 45 to 53 s each on one H100.", "RPBE single point, with a search for lower electronic states, in the DFT code, 2 runs (200 atoms): 29 to 41 s each on one H200.", "r²SCAN relaxation, 5 runs (200 atoms): 15 to 41 s each on one H100.", "r²SCAN single point, with a search for lower electronic states, in the DFT code, 2 runs (200 atoms): 78 to 93 s each on one H100."]}